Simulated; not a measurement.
{"title": "Diffusion of Pt through TiB₂, as an interstitial", "series": ["Guests in TiB₂, between the sites", "Pt in conducting borides, oxides and phosphides, between the sites"], "method": "Plane-wave PAW DFT in our DFT code, in a neutral periodic cell of the ideal crystal, of fixed size, at 0 K, with no zero-point energy or spin–orbit coupling. The learned potential PET-OMat-S 1.0 proposed starting structures, and gives none of the values. r²SCAN relaxed them with quicker settings: a 2×2×2 k-mesh, a smearing of 0.2 eV, coarser grids, larger cores for a host's late metals, and plane waves that fade out around 390 eV. r²SCAN's energies are single points at those structures, on a 6×6×5 mesh (interpolated from a coarser one) with that cutoff at 570 eV and a search for lower electronic and magnetic states, and are extrapolated from a smearing of 0.1 eV to none. PBEsol, RPBE and optB86b-vdW gave single points on the coarse mesh, with spin only where r²SCAN has moments and with those structures stretched to each one's own lattice, and take r²SCAN's correction for the mesh.", "search": "The potential found 12 forms and tried 70 paths between them. r²SCAN then made 24 relaxations, screened the saddles that could matter by single points, and made 18 climbing-image elastic bands, from bent starts. No saddle's vibrations were calculated. The search lets the guest push out a host atom that stays near, but adds no other defect to the ideal crystal. This is diffusion through the perfect lattice, while in a real film grain boundaries are often much faster.", "definitions": "The migration barrier is the highest saddle of the lowest path found on which the guest can travel without end, over the defect's lowest form. The highest saddle over the guest's own element is the solution energy plus the barrier. The guest comes from face-centred cubic Pt. A relaxation volume is by how much the defect would swell the crystal at a fixed shape (which the bulk modulus also assumes), and directions are on the conventional cell's three axes.", "known_errors": "Interstitials' barriers in compounds haven't been checked against measurements. In tests, a final mesh 1.6 times as dense moved 9 barriers by 0.01 eV on average (0.4% of their size, and 0.03 eV at most), and 21 vacancies' formation energies by 0.03 eV on average (1.4% of their size, and 0.13 eV at most). Cells of twice the size moved 14 barriers by 0.09 eV on average (3.0% of their size, and 0.39 eV at most), and 12 vacancies' formation energies by 0.07 eV on average (2.3% of their size, and 0.29 eV at most). VASP in our DFT code's place moved 7 barriers by 0.01 eV on average (0.3% of their size, and 0.02 eV at most), and 4 vacancies' formation energies by 0.01 eV on average (0.3% of their size, and 0.02 eV at most). The search can miss a lower path or form. Of 53 routes that a test searched again, twice as hard and with other potentials, 4 ended with a saddle or a resting form over 0.1 eV lower, and 2 with one that much higher, by up to 23% of the barrier. ", "host": {"name": "TiB₂", "structure": "AlB₂ type", "space_group": "P6/mmm (191)", "r²SCAN lattice constants, Å": [3.025, 3.025, 3.222], "r²SCAN bulk modulus, GPa": 263, "supercell": "192 sites, at least 12.1 Å from their images", "formation energy, eV per atom": {"r²SCAN": -1.12, "PBEsol": -1.13, "RPBE": -1.04, "optB86b-vdW": -1.1}, "r²SCAN mean Bader charges, e": {"Ti": 1.54, "B": -0.77}, "r²SCAN chemical potentials, in eV from the pure elements'": {"Ti-rich": {"Ti": 0.0, "B": -1.68}, "B-rich": {"Ti": -3.36, "B": 0.0}}}, "values": {"migration barrier, eV": {"r²SCAN": 2.35, "PBEsol": 2.37, "RPBE": 2.27, "optB86b-vdW": 2.24}, "solution energy, eV": {"r²SCAN": 9.7, "PBEsol": 9.67, "RPBE": 9.31, "optB86b-vdW": 9.58}, "highest saddle over the guest's own element, eV": {"r²SCAN": 12.05, "PBEsol": 12.03, "RPBE": 11.58, "optB86b-vdW": 11.81}, "directions": "That barrier is for travel within the (0 0 1) plane or any equivalent.", "migration barrier in all three dimensions, eV": {"r²SCAN": 3.27, "PBEsol": 3.2, "RPBE": 3.1, "optB86b-vdW": 3.12}, "with the guest never resting on a host atom's site": {"lowest such form over the lowest of all, eV": {"r²SCAN": 1.88, "PBEsol": 1.9, "RPBE": 1.81, "optB86b-vdW": 1.79}, "migration barrier from that form, eV": {"r²SCAN": 0.48, "PBEsol": 0.47, "RPBE": 0.46, "optB86b-vdW": 0.45}}, "agreement": "r²SCAN, PBEsol, RPBE and optB86b-vdW put the migration barrier from 2.24 to 2.37 eV, a spread of 6% of r²SCAN's value."}, "rates": {"about": "Each is log₁₀ of a rate in s⁻¹, as ν exp(−E/kT) with that functional's energy. ν is 1.8 THz, the frequency in a sine-shaped well of the limiting hop's r²SCAN height, length and mass. That leaves out the entropy and the number of equivalent hops, which can add two or more decades, and an error of 0.1 eV is 0.75 decades at 400 °C.", "one interstitial's passages over the highest saddle": {"100 °C": {"r²SCAN": -19.5, "PBEsol": -19.7, "RPBE": -18.3, "optB86b-vdW": -17.9}, "400 °C": {"r²SCAN": -5.4, "PBEsol": -5.5, "RPBE": -4.7, "optB86b-vdW": -4.5}, "800 °C": {"r²SCAN": 1.2, "PBEsol": 1.1, "RPBE": 1.6, "optB86b-vdW": 1.8}}}, "the lowest form, in r²SCAN": {"form": "The guest is on a site of B, 0.05 Å from its centre. An atom of B (2.0 Å from the guest) lies off the sites, 1.68 Å from an atom of B.", "guest's nearest atoms' distances, Å": {"B": [1.98, 1.99, 1.99, 2.03], "Ti": [2.49, 2.53, 2.53, 2.53]}, "guest's Bader charge, e": -1.65, "guest's Bader volume, Å³": 16.8, "guest's moment, μB": 0.0, "relaxation volume, Å³": 26.7, "atoms around the guest (x y z from it, Å)": "B 1.72 0.99 0.04; B -1.72 1.00 0.07; B 0.01 -1.99 0.07; B 1.06 0.61 -1.62; Ti -1.62 -0.94 -1.64; Ti 1.58 -0.93 1.74; Ti -0.02 1.84 1.74; Ti -1.60 -0.92 1.73; Ti 1.70 -1.20 -1.61; Ti -0.19 2.07 -1.62; B -1.54 -2.68 0.05; B -3.09 0.01 0.05; B 1.52 2.70 0.09; B 3.10 -0.03 0.09; B 0.01 0.01 -3.11; B 1.54 -2.71 0.10; B -1.58 2.69 0.10; B -0.01 -0.01 3.27"}, "the highest saddle, in r²SCAN": {"on a hop in which": "the guest moves 1.9 Å", "guest's nearest atoms' distances, Å": {"B": [1.98, 1.98, 2.22, 2.22], "Ti": [2.12, 2.12]}, "guest's Bader charge, e": -1.07, "guest's Bader volume, Å³": 15.2, "guest's moment, μB": 0.0, "relaxation volume, Å³": 27.3, "atoms around the guest (x y z from it, Å)": "B 0.86 0.50 1.71; B -0.86 -0.50 1.71; Ti 1.04 -1.81 -0.40; Ti -1.04 1.81 -0.40; B 0.78 0.45 -2.03; B -0.78 -0.45 -2.03; Ti 2.29 1.32 -0.28; Ti -2.29 -1.32 -0.28; B 2.30 -0.46 1.41; B -0.75 -2.22 1.41; B 0.75 2.22 1.41; B -2.30 0.46 1.41; B -0.74 -2.22 -1.95; B 0.74 2.22 -1.95; B 2.30 -0.47 -1.95; B -2.30 0.47 -1.95; Ti 0.77 -1.34 3.03; Ti -0.77 1.34 3.03; B 0.77 -3.10 1.39; B -0.77 3.10 1.39; B 2.30 -2.22 1.39; B -2.30 2.22 1.39"}, "path": {"about": "Energies here are r²SCAN's with the quicker settings, over form A, which is the lowest with the final ones. These hops can be repeated without end, and each round advances the guest by 1.51 Å along [0 1 0] on average.", "forms": {"A": {"energy, eV": 0.0, "form": "The guest is on a site of B, 0.05 Å from its centre. An atom of B (2.0 Å from the guest) lies off the sites, 1.68 Å from an atom of B."}, "B": {"energy, eV": 1.91, "form": "The guest lies off the sites, 1.47 Å from the nearest."}}, "hops": [{"from": "B", "to": "B", "in which": "the guest moves 1.9 Å", "top, eV": 2.38}]}, "run_times": ["r²SCAN relaxation of the perfect supercell, in our DFT code (192 atoms): 76 s on 16 vCPUs (AMD EPYC).", "r²SCAN single points at the full cutoff, on the fine mesh with a search for lower electronic states, and on the coarse mesh, in our DFT code, 6 runs (192 to 193 atoms): 40 to 59 s each on one H100.", "single points in PBEsol, RPBE, optB86b-vdW, in our DFT code, 2 runs (192 to 193 atoms): 11 to 53 s each on one H100.", "relaxations of a reference crystal or molecule in each functional, in our DFT code, 8 runs (1 to 36 atoms): 13 to 83 s each on 8 vCPUs (AMD EPYC).", "a search for forms and paths with the learned potential PET-OMat-S 1.0, which only proposes structures (193 atoms): 1,835 s on 8 vCPUs (AMD EPYC).", "a stretch of the search for the lowest path, which is many r²SCAN relaxations and elastic bands, in our DFT code (193 atoms): 489 s on one H100."]}